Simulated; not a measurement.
{"material": "I4₁/amd Sn(110) on Pbca ZnAs(001)", "family": "metals on semiconductors and insulators", "design": {"substrate": "ZnAs", "film": "Sn", "fit": 1}, "method": "One abrupt interface between two stoichiometric slabs in vacuum, at 0 K, with the film strained to the substrate. Indices are on the axes of each space group's standard setting. Each crystal was relaxed beforehand in r²SCAN+rVV10 in VASP. The learned potential PET-MAD ranked its faces and endings, and with D3 chose the arrangement, and but for magnetic metals and some other magnets set the film's thinning and inner displacements and each slab's far face, which DFT holds as they are. r²SCAN+rVV10 in our DFT code (PAW, 480 eV, dipole correction) relaxed up to 6 Å on each side of the interface, and the same atoms of each slab alone, for up to three pairs of endings. The values are those of the pair with the highest work of separation less the cost of its two cuts, which is the potential's less what the bare slabs gain in DFT. Band edges are those of the unstrained bulk crystals in HSE06, plus any spin–orbit shift, lined up by the atoms' potentials in each slab's middle, and followed to the interface along any field there. The spin–orbit shifts of ZnAs are from r²SCAN in VASP.", "check_against_measurements": {"summary": "The barriers were compared with published measurements on 249 pairs, whatever face was measured and with a pair's two barriers related by its measured gap, and were 0.45 eV off for electrons and 0.53 for holes (root mean square), with the largest misses on wide gaps. Their differences between two substrates under one metal beat predicting none, though for electrons only narrowly without the gaps of over 5 eV, but those between two metals on one substrate didn't: they were 0.44 eV off against 0.38, though 70% of those measured at 0.2 eV or more had the right sign. The works were compared with those of 62 pairs, mostly from liquid drops on ceramics or glass and then raised by 28% (the median by which the solid metals' calculated surface energies exceed their liquids' measured surface tensions), and were 0.76 J/m² too high on average, most of all on nitrides, SiC and diamond, and their differences were worse than predicting none (1.04 against 0.54 J/m²). The dipole is unchecked. Where two metals' barriers were calculated to differ by 0.65 eV or more, the measured difference was typically a third of that, so a ranking of metals is the calculation's, and may not hold in real contacts. The 25 electron barriers that were calculated at 0.6 eV or less, with 1.5 eV or more for holes, were 0.5 eV too low on average. About a fifth of the library was added after this comparison: most of its magnets, ordered alloys and semimetals, every crystal of over 24 atoms, and those with Pr, Nd or a noble gas. Eleven electron barriers with those metals, seven of them Cr's, were then 0.77 eV off, or 0.43 without Cr on BN, which was 2.2 eV too low. Three more were stopped unfinished.", "properties": {"electron barrier": {"bar": "missed, with an error in a change of substrate of 0.63 eV, against a bar of 0.40 and 1.31 for predicting no change", "least_change_taken_as_resolved": "0.65 eV"}, "hole barrier": {"bar": "missed, with an error in a change of substrate of 0.80 eV, against a bar of 0.40 and 1.71 for predicting no change", "least_change_taken_as_resolved": "0.8 eV"}}, "failed": {"a barrier's change between two metals on one substrate": "an error of 0.44 eV, against a bar of 0.40 and 0.38 for predicting no change", "work of separation": "an error in a change of 1.04 J/m², against a bar of 0.45 and 0.54 for predicting no change"}}, "known_limit": "Against measurements of liquid metals on crystals with a gap, this method's works of separation did worse than predicting no change. They are those of ideal, clean faces, and can be many times the measured ones, above all on diamond, SiC and nitrides.", "warnings": ["Nothing tests how far the two crystals would react in time, or whether this interface could be grown. Other faces, endings or oxygen contents can give very different values."], "caution": "Some of these results are doubtful; see the notes after them.", "substrate": {"formula": "ZnAs", "space_group": "Pbca", "lattice_lengths_A": [5.661, 7.215, 7.531], "face": "(001)", "cells_in_the_ending": 1, "outer_planes_before_relaxing": "Zn₂As₂, Zn₂As₂ at 1.9 Å", "on_the_relaxed_bare_face": "each element's outermost atom lies at a depth of 0.0 Å for As and 0.6 Å for Zn", "hse06_gap_eV": 0.91, "r2scan_rvv10_gap_without_spin_orbit_coupling_eV": 0.78, "spin_orbit_coupling_included": true, "bare_ionisation_energy_eV": 4.84, "bare_electron_affinity_eV": 3.94}, "film": {"formula": "Sn", "space_group": "I4_1/amd", "lattice_lengths_A": [5.836, 5.836, 3.185], "face": "(110)", "cells_in_the_ending": 1, "outer_planes_before_relaxing": "Sn, Sn at 2.1 Å", "note": "The lattice lengths are the unstrained crystal's, and the bare levels the strained film's.", "bare_work_function_eV": 4.55}, "fit": "9 cells of Sn(110) on 3 of ZnAs(001), with [1-15] along [110], in 122.5 Å² and 198 atoms; the film is strained by +2.6% and +0.9% in the plane and −1.0% along its normal", "values": {"electron_barrier_eV": 0.64, "hole_barrier_eV": 0.27, "work_of_separation_J_per_m2": 0.82, "shortest_distance_across_A": 2.61, "interface_dipole_eV": -0.02}, "standard_errors": {}, "definitions": {"electron_barrier_eV": "The substrate's conduction edge less the Fermi level.", "hole_barrier_eV": "The Fermi level less the substrate's valence edge.", "work_of_separation_J_per_m2": "The energy to part the interface into two relaxed slabs, with the film still strained.", "shortest_distance_across_A": "The shortest distance between an atom of the substrate and one of the film.", "interface_dipole_eV": "How far joining raises the film's levels against the substrate's, from where a common vacuum level puts them."}, "search": ["the learned potential PET-MAD, with D3's dispersion, relaxed 32 placings, and has a work of separation of 0.85 J/m² for this one", "ZnAs ends, before relaxing and in one cell of its face, in Zn₂As₂, Zn₂As₂ at 1.9 Å", "Sn ends, before relaxing and in one cell of its face, in Sn, Sn at 2.1 Å"], "other_endings": [], "bonding": "shortest distance across 2.61 Å (Sn–Zn, the film's atom first); contacts within 1.17 times their covalent radii and 0.7 Å of both atoms' shortest: Sn–Zn 5.7 per nm² at 2.61–2.84 Å, Sn–As 4.1 per nm² at 2.73–2.97 Å", "structure": {"cell_A": [[5.661, 7.215, 0.0], [-11.322, 7.215, 0.0], [0.0, 0.0, 46.08]], "symbols": "Zn Zn As As As As Zn Zn Zn Zn As As As As Zn Zn Zn Zn As As As As Zn Zn Zn Zn As As As As Zn Zn Zn Zn As As As As Zn Zn Zn Zn As As As As Zn Zn Zn Zn As As As As Zn Zn Zn Zn As As As As Zn Zn Zn Zn As As As As Zn Zn Zn Zn As As As As Zn Zn Zn Zn As As As As Zn Zn Zn Zn As As As As Zn Zn Zn Zn As As As As Zn Zn Zn Zn As As As As Zn Zn Zn Zn As As As As Zn Zn Zn Zn As As As As Zn Zn Zn Zn As As As As Zn Zn Zn Zn As As As As Zn Zn Sn Sn Sn Sn Sn Sn Sn Sn Sn Sn Sn Sn Sn Sn Sn Sn Sn Sn Sn Sn Sn Sn Sn Sn Sn Sn Sn Sn Sn Sn Sn Sn Sn Sn Sn Sn Sn Sn Sn Sn Sn Sn Sn Sn Sn Sn Sn Sn Sn Sn Sn Sn Sn Sn", "substrate_atoms": 144, "positions_from_the_learned_potential_A": [[-8.43, 6.19, 7.15], [-5.73, 9.8, 7.15], [-2.06, 11.21, 6.6], [-0.77, 7.61, 6.6], [-3.58, 10.28, 8.26], [-4.92, 13.88, 8.26], [-2.36, 8.22, 8.56], [-6.15, 4.62, 8.56], [-5.39, 8.08, 10.24], [-3.11, 11.69, 10.24], [-0.8, 10.3, 10.5], [-7.69, 6.69, 10.5], [-4.88, 11.36, 12.02], [-3.61, 7.75, 12.02], [-5.88, 6.38, 12.26], [-2.61, 9.99, 12.26], [-8.71, 6.38, 14.01], [-5.44, 9.99, 14.01], [-2.05, 11.36, 14.25], [-0.78, 7.75, 14.25], [-3.61, 10.29, 15.78], [-4.88, 13.9, 15.78], [-2.61, 8.05, 16.02], [-5.88, 4.44, 16.02], [-5.44, 8.05, 17.78], [-3.05, 11.66, 17.78], [-0.78, 10.29, 18.02], [-7.71, 6.68, 18.02], [-4.88, 11.36, 19.55], [-3.61, 7.75, 19.55], [-5.88, 6.38, 19.79], [-2.61, 9.99, 19.79], [-8.71, 6.38, 21.54], [-5.44, 9.99, 21.54], [-2.05, 11.36, 21.78], [-0.78, 7.75, 21.78], [-3.6, 10.31, 23.32], [-4.89, 13.91, 23.32], [-2.62, 8.08, 23.53], [-5.86, 4.46, 23.52], [-5.39, 8.15, 25.21], [-2.92, 11.67, 25.27], [-0.69, 10.35, 25.59], [-7.72, 6.69, 25.64], [-4.76, 11.48, 26.97], [-3.71, 7.83, 26.99], [-5.79, 6.41, 27.19], [-2.5, 9.9, 27.31], [2.89, 6.19, 7.15], [-0.07, 2.58, 7.15], [-7.72, 11.21, 6.6], [-6.43, 7.61, 6.6], [2.08, 3.06, 8.26], [0.74, 6.67, 8.26], [-8.02, 8.22, 8.56], [-6.15, 11.83, 8.56], [0.28, 0.87, 10.24], [2.55, 4.47, 10.24], [-6.46, 10.3, 10.5], [3.63, 6.69, 10.5], [0.78, 4.14, 12.02], [-9.27, 7.75, 12.02], [-5.88, 13.59, 12.26], [-8.27, 9.99, 12.26], [2.61, 6.38, 14.01], [0.22, 2.77, 14.01], [-7.71, 11.36, 14.25], [-6.44, 7.75, 14.25], [2.05, 3.07, 15.78], [0.78, 6.68, 15.78], [-8.27, 8.05, 16.02], [-5.88, 11.66, 16.02], [0.22, 0.84, 17.78], [2.61, 4.44, 17.78], [-6.44, 10.29, 18.02], [3.61, 6.68, 18.02], [0.78, 4.14, 19.55], [-9.27, 7.75, 19.55], [-5.88, 13.59, 19.79], [-8.27, 9.99, 19.79], [2.61, 6.38, 21.54], [0.22, 2.77, 21.54], [-7.71, 11.36, 21.78], [-6.44, 7.75, 21.78], [2.06, 3.06, 23.3], [0.77, 6.67, 23.3], [-8.28, 8.04, 23.57], [-5.88, 11.67, 23.55], [0.1, 0.82, 25.28], [2.6, 4.49, 25.22], [-6.41, 10.31, 25.62], [3.54, 6.71, 25.49], [0.89, 4.21, 27.0], [-9.38, 7.79, 27.02], [-6.02, 13.56, 27.32], [-8.27, 9.92, 27.18], [-2.77, 6.19, 7.15], [-0.07, 9.8, 7.15], [-2.06, 4.0, 6.6], [4.89, 7.61, 6.6], [-3.58, 3.06, 8.26], [-4.92, 6.67, 8.26], [3.31, 8.22, 8.56], [-0.49, 4.62, 8.56], [0.28, 8.08, 10.24], [-3.11, 4.47, 10.24], [-0.8, 3.09, 10.5], [-2.03, 6.69, 10.5], [-4.88, 4.14, 12.02], [2.05, 7.75, 12.02], [-0.22, 6.38, 12.26], [-2.61, 2.77, 12.26], [-3.05, 6.38, 14.01], [0.22, 9.99, 14.01], [-2.05, 4.14, 14.25], [-0.78, 0.53, 14.25], [-3.61, 3.07, 15.78], [-4.88, 6.68, 15.78], [3.05, 8.05, 16.02], [-0.22, 4.44, 16.02], [0.22, 8.05, 17.78], [-3.05, 4.44, 17.78], [-0.78, 3.07, 18.02], [-2.05, 6.68, 18.02], [-4.88, 4.14, 19.55], [2.05, 7.75, 19.55], [-0.22, 6.38, 19.79], [-2.61, 2.77, 19.79], [-3.05, 6.38, 21.54], [0.22, 9.99, 21.54], [-2.05, 4.14, 21.78], [-0.78, 0.53, 21.78], [-3.61, 3.09, 23.3], [-4.88, 6.69, 23.3], [3.01, 8.08, 23.5], [-0.21, 4.42, 23.56], [0.14, 8.1, 25.21], [-2.93, 4.52, 25.19], [-0.75, 3.08, 25.62], [-2.06, 6.74, 25.56], [-4.69, 4.22, 26.98], [1.93, 7.73, 27.0], [-0.19, 6.39, 27.19], [-2.7, 2.7, 27.15], [0.67, 2.08, 39.48], [-1.54, 2.66, 37.6], [0.72, 3.53, 35.46], [3.53, 8.23, 33.44], [0.46, 2.01, 31.06], [-1.95, 2.73, 29.65], [-6.88, 6.89, 39.48], [-9.09, 7.47, 37.6], [-6.83, 8.34, 35.46], [-3.99, 12.94, 33.46], [-7.43, 6.81, 31.5], [-9.66, 6.94, 29.6], [-5.62, 13.3, 39.48], [3.49, 6.66, 37.6], [0.09, 0.32, 35.46], [2.82, 4.9, 33.48], [-6.32, 13.31, 31.7], [3.34, 6.64, 29.2], [-3.11, 4.49, 39.48], [-5.32, 5.06, 37.6], [-3.05, 5.93, 35.46], [-0.19, 10.51, 33.48], [-3.71, 4.42, 31.44], [-5.92, 4.77, 29.51], [-1.85, 10.9, 39.48], [-4.06, 11.47, 37.6], [-7.46, 5.13, 35.46], [-4.66, 9.75, 33.46], [-2.37, 10.67, 31.45], [-4.68, 11.18, 29.67], [-6.25, 10.1, 39.48], [-8.46, 10.67, 37.6], [-6.2, 11.55, 35.46], [-9.09, 8.93, 33.46], [-6.85, 9.99, 31.46], [2.4, 3.79, 29.49], [1.93, 8.49, 39.48], [-0.29, 9.07, 37.6], [-3.68, 2.73, 35.46], [-0.91, 7.39, 33.49], [1.54, 8.34, 31.13], [-0.88, 8.88, 29.34], [-2.48, 7.69, 39.48], [-4.69, 8.27, 37.6], [-2.42, 9.14, 35.46], [-5.25, 6.55, 33.51], [-2.99, 7.56, 31.28], [-5.3, 7.97, 29.49], [1.3, 5.29, 39.48], [-0.91, 5.86, 37.6], [1.35, 6.74, 35.46], [-1.47, 4.12, 33.45], [0.67, 5.35, 31.47], [-1.43, 5.75, 29.49]], "relaxed_positions_A": [[-8.43, 6.19, 7.15], [-5.73, 9.8, 7.15], [-2.06, 11.21, 6.6], [-0.77, 7.61, 6.6], [-3.58, 10.28, 8.26], [-4.92, 13.88, 8.26], [-2.36, 8.22, 8.56], [-6.15, 4.62, 8.56], [-5.39, 8.08, 10.24], [-3.11, 11.69, 10.24], [-0.8, 10.3, 10.5], [-7.69, 6.69, 10.5], [-4.88, 11.36, 12.02], [-3.61, 7.75, 12.02], [-5.88, 6.38, 12.26], [-2.61, 9.99, 12.26], [-8.71, 6.38, 14.01], [-5.44, 9.99, 14.01], [-2.05, 11.36, 14.25], [-0.78, 7.75, 14.25], [-3.61, 10.29, 15.78], [-4.88, 13.9, 15.78], [-2.61, 8.05, 16.02], [-5.88, 4.44, 16.02], [-5.44, 8.05, 17.78], [-3.05, 11.66, 17.78], [-0.78, 10.29, 18.02], [-7.71, 6.68, 18.02], [-4.88, 11.36, 19.55], [-3.61, 7.75, 19.55], [-5.88, 6.38, 19.79], [-2.61, 9.99, 19.79], [-8.71, 6.38, 21.54], [-5.44, 9.99, 21.54], [-2.05, 11.36, 21.78], [-0.78, 7.75, 21.78], [-3.6, 10.29, 23.31], [-4.89, 13.89, 23.31], [-2.62, 8.06, 23.54], [-5.87, 4.44, 23.55], [-5.36, 8.1, 25.26], [-2.91, 11.64, 25.27], [-0.71, 10.31, 25.59], [-7.73, 6.68, 25.62], [-4.75, 11.47, 26.96], [-3.67, 7.74, 27.03], [-5.82, 6.41, 27.21], [-2.55, 9.88, 27.34], [2.89, 6.19, 7.15], [-0.07, 2.58, 7.15], [-7.72, 11.21, 6.6], [-6.43, 7.61, 6.6], [2.08, 3.06, 8.26], [0.74, 6.67, 8.26], [-8.02, 8.22, 8.56], [-6.15, 11.83, 8.56], [0.28, 0.87, 10.24], [2.55, 4.47, 10.24], [-6.46, 10.3, 10.5], [3.63, 6.69, 10.5], [0.78, 4.14, 12.02], [-9.27, 7.75, 12.02], [-5.88, 13.59, 12.26], [-8.27, 9.99, 12.26], [2.61, 6.38, 14.01], [0.22, 2.77, 14.01], [-7.71, 11.36, 14.25], [-6.44, 7.75, 14.25], [2.05, 3.07, 15.78], [0.78, 6.68, 15.78], [-8.27, 8.05, 16.02], [-5.88, 11.66, 16.02], [0.22, 0.84, 17.78], [2.61, 4.44, 17.78], [-6.44, 10.29, 18.02], [3.61, 6.68, 18.02], [0.78, 4.14, 19.55], [-9.27, 7.75, 19.55], [-5.88, 13.59, 19.79], [-8.27, 9.99, 19.79], [2.61, 6.38, 21.54], [0.22, 2.77, 21.54], [-7.71, 11.36, 21.78], [-6.44, 7.75, 21.78], [2.06, 3.05, 23.29], [0.77, 6.66, 23.29], [-8.27, 8.03, 23.58], [-5.89, 11.65, 23.58], [0.1, 0.79, 25.29], [2.59, 4.44, 25.27], [-6.4, 10.28, 25.63], [3.55, 6.68, 25.48], [0.87, 4.19, 27.03], [-9.38, 7.8, 27.02], [-6.0, 13.57, 27.35], [-8.24, 9.92, 27.25], [-2.77, 6.19, 7.15], [-0.07, 9.8, 7.15], [-2.06, 4.0, 6.6], [4.89, 7.61, 6.6], [-3.58, 3.06, 8.26], [-4.92, 6.67, 8.26], [3.31, 8.22, 8.56], [-0.49, 4.62, 8.56], [0.28, 8.08, 10.24], [-3.11, 4.47, 10.24], [-0.8, 3.09, 10.5], [-2.03, 6.69, 10.5], [-4.88, 4.14, 12.02], [2.05, 7.75, 12.02], [-0.22, 6.38, 12.26], [-2.61, 2.77, 12.26], [-3.05, 6.38, 14.01], [0.22, 9.99, 14.01], [-2.05, 4.14, 14.25], [-0.78, 0.53, 14.25], [-3.61, 3.07, 15.78], [-4.88, 6.68, 15.78], [3.05, 8.05, 16.02], [-0.22, 4.44, 16.02], [0.22, 8.05, 17.78], [-3.05, 4.44, 17.78], [-0.78, 3.07, 18.02], [-2.05, 6.68, 18.02], [-4.88, 4.14, 19.55], [2.05, 7.75, 19.55], [-0.22, 6.38, 19.79], [-2.61, 2.77, 19.79], [-3.05, 6.38, 21.54], [0.22, 9.99, 21.54], [-2.05, 4.14, 21.78], [-0.78, 0.53, 21.78], [-3.61, 3.07, 23.29], [-4.89, 6.68, 23.3], [3.02, 8.06, 23.52], [-0.22, 4.41, 23.59], [0.14, 8.06, 25.22], [-2.95, 4.47, 25.22], [-0.76, 3.05, 25.63], [-2.05, 6.71, 25.54], [-4.74, 4.2, 27.0], [1.96, 7.71, 27.01], [-0.19, 6.4, 27.25], [-2.71, 2.71, 27.2], [0.72, 2.1, 39.53], [-1.49, 2.67, 37.65], [0.77, 3.55, 35.52], [3.53, 8.24, 33.51], [0.5, 2.05, 31.07], [-1.95, 2.76, 29.7], [-6.83, 6.91, 39.53], [-9.04, 7.48, 37.65], [-6.78, 8.36, 35.52], [-3.98, 12.89, 33.5], [-7.47, 6.93, 31.64], [-9.65, 6.92, 29.62], [-5.57, 13.32, 39.53], [3.54, 6.68, 37.65], [0.14, 0.34, 35.52], [2.85, 4.9, 33.54], [-6.32, 13.46, 31.79], [3.37, 6.69, 29.23], [-3.05, 4.5, 39.53], [-5.27, 5.08, 37.65], [-3.0, 5.95, 35.52], [-0.15, 10.49, 33.5], [-3.76, 4.41, 31.49], [-5.99, 4.8, 29.54], [-1.8, 10.92, 39.53], [-4.01, 11.49, 37.65], [-7.4, 5.15, 35.52], [-4.62, 9.76, 33.51], [-2.36, 10.64, 31.48], [-4.66, 11.22, 29.68], [-6.2, 10.11, 39.53], [-8.41, 10.69, 37.65], [-6.15, 11.56, 35.52], [-9.05, 8.88, 33.49], [-6.83, 10.11, 31.53], [2.42, 3.84, 29.54], [1.98, 8.51, 39.53], [-0.23, 9.09, 37.65], [-3.63, 2.74, 35.52], [-0.89, 7.39, 33.53], [1.5, 8.37, 31.21], [-0.87, 8.88, 29.31], [-2.42, 7.71, 39.53], [-4.64, 8.29, 37.65], [-2.37, 9.16, 35.52], [-5.2, 6.52, 33.57], [-3.04, 7.6, 31.29], [-5.48, 7.95, 29.54], [1.35, 5.3, 39.53], [-0.86, 5.88, 37.65], [1.4, 6.75, 35.52], [-1.44, 4.13, 33.48], [0.65, 5.44, 31.54], [-1.48, 5.8, 29.52]], "largest_force_eV_per_A": 0.029}, "notes_on_the_results": {"warnings": ["In the joined cell, through much of the slab of Sn, some distances between neighbours have changed by about 0.4 Å beyond any strain, so it may no longer have the structure that is named.", "The comparison with measurements had no search of the whole zone, and took every spin–orbit shift from r²SCAN, so it doesn't test how the edges of ZnAs are found here."]}, "run_times": ["structure search with the learned potential PET-MAD and D3 (198 atoms): 296 s on 16 vCPUs (AMD EPYC).", "r²SCAN+rVV10 potentials and edges of a bulk crystal in our DFT code (16 atoms): 7 s on 16 vCPUs (AMD EPYC).", "HSE06 band edges of a bulk crystal in our DFT code (16 atoms): 13 s on 16 vCPUs (AMD EPYC).", "r²SCAN+rVV10 relaxation of a slab in our DFT code, 3 runs (54 to 198 atoms): 68 to 783 s each on 16 vCPUs (AMD EPYC, Intel Xeon).", "r²SCAN+rVV10 single point of a slab in our DFT code (198 atoms): 407 s on 60 vCPUs (Intel Xeon).", "r²SCAN+rVV10 single point of a slab in our DFT code, 2 runs (54 to 144 atoms): 91 to 392 s each on 16 vCPUs (AMD EPYC).", "HSE06 band edges of ZnAs, at listed points and over the zone, in our DFT code (16 atoms): 15 s on 16 vCPUs (AMD EPYC)."]}